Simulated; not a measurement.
{"series": "The size of Ti on a site of B in crystals with a gap, at the charge +1", "what_changes": "the host", "about": "These values are gathered from the members' own records, and the series may have further members that aren't given here. A pair of members is compared in the methods that have both. The methods disagree on it if two put it in opposite orders, each by more than any stated margin, and it's otherwise too close to tell if one is within that margin. Signs are counted likewise. A percentage is null where the mean size is within the margin. Agreement between methods doesn't show that they're right.", "quantities": [{"quantity": "the relaxation volume with the Fermi level tied to the conduction band's edge, in Å³", "methods_and_checks": ["Plane-wave PAW DFT, from supercells' stresses, with each method on its own lattice. Against measurements, and as a share of their mean size, HSE06 missed the volumes of 12 dopants in Si, Ge, GaAs and diamond by 20% on average, the pressure shifts of 16 levels in Si, Ge, GaAs and InP by 19%, and the traceless dipoles of 6 defects in Si and diamond by 26%, with every clear sign right. Most of those levels' shifts are largely the band's own. No other host was checked, and so no oxide or nitride."], "members": [{"member": "zinc-blende BAs", "HSE06": 13.1, "DD-r²SCAN": 13.6, "r²SCAN": 13.7}, {"member": "zinc-blende BN", "HSE06": 11.8, "DD-r²SCAN": 11.9, "r²SCAN": 12.0}], "agreement": {"margin": 0.7, "all methods": {"on_each_member's_sign": {"agree": 2, "disagree": 0}, "on_each_pair's_order": {"agree": 1, "disagree": 0}}, "DD-r²SCAN against HSE06": {"on_each_member's_sign": {"agree": 2, "disagree": 0}, "on_each_pair's_order": {"agree": 1, "disagree": 0}, "mean_difference": 0.3, "mean_absolute_difference_as_percent_of_the_mean_size": 2.4, "mean_absolute_difference_in_changes_between_members_as_percent_of_their_mean_size": 30.8}, "r²SCAN against HSE06": {"on_each_member's_sign": {"agree": 2, "disagree": 0}, "on_each_pair's_order": {"agree": 1, "disagree": 0}, "mean_difference": 0.4, "mean_absolute_difference_as_percent_of_the_mean_size": 3.2, "mean_absolute_difference_in_changes_between_members_as_percent_of_their_mean_size": 30.8}}}]}